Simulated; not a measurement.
{"formula": "Au4AtCl3", "space_group": "Cmm2", "property": "relaxed structure and formation energy", "method": {"name": "r²SCAN+rVV10", "program": "our DFT code", "known_error": "On layered crystals in our tests, it missed measured formation enthalpies by 0.08 eV per atom and volumes by 1.9% on average."}, "notes": ["A learned potential took the relaxation's first steps, and DFT finished it. No distortion of lower symmetry was looked for, except any that an order of spins or orbitals brings, so the crystal may be unstable against one.", "The values with spin–orbit coupling rest on a further run, with no atom moved. All the others leave it out. In our tests on six compounds, our DFT code and VASP differed by 0.01 eV per atom on average in the coupling's effect on the formation energy.", "The hull is built from a list of measured and predicted phases of these elements, in the same method. Most of those were relaxed by a learned potential and then loosely by DFT, which in a few left the potential's cell as it was.", "A label such as Au1 counts that element's sites, in the structure's order.", "Our list of phases has no other structure of this formula, so none was compared.", "Nearly all the compounds of At from which the hull is built are copies of like elements' compounds, so a missing competing phase is likelier than usual.", "Spin–orbit coupling, left out unless a result names it, is strong in At. In our r²SCAN tests it raised four astatides' formation energies by 0.2 eV per At atom, lowered KAtF₄'s by as much, and narrowed the astatides' gaps by up to 0.9 eV.", "Astatine has no stable isotope, so this crystal is radioactive.", "In our tests on compounds of Rh, Ir, Pd, Pt or Au with oxygen or a halogen, the gap in r²SCAN+rVV10 was typically 30 to 50% narrower than HSE06's, which may itself be too wide.", "With spin–orbit coupling a gap in r²SCAN+rVV10 is usually too narrow, so it needn't be nearer the real one than the gap without."], "structure": {"cell": {"a": 5.925, "b": 6.04, "c": 11.853}, "sites": [["Au", "4d", 0.2505, 0, 0], ["Au", "4e", 0, 0.2514, 0.4595], ["At", "2a", 0, 0, 0.8114], ["Cl", "2a", 0, 0, 0.3107], ["Cl", "2b", 0, 0.5, 0.1578], ["Cl", "2b", 0, 0.5, 0.611]], "relaxed_in": "r²SCAN+rVV10", "before_relaxation": {"source": "a guess, made by putting other elements into another crystal's structure, with its cell estimated from like compounds, by learned potentials and a fit to DFT's volumes", "space_group": "Cmm2", "cell": {"a": 6.097, "b": 6.146, "c": 12.265}, "sites": [["Au", "4d", 0.2523, 0, 0], ["Au", "4e", 0, 0.2498, 0.4739], ["At", "2a", 0, 0, 0.8196], ["Cl", "2a", 0, 0, 0.3311], ["Cl", "2b", 0, 0.5, 0.1506], ["Cl", "2b", 0, 0.5, 0.6172]]}}, "values": {"formation_energy_eV_per_atom": -0.197, "energy_above_hull_meV_per_atom": 50, "band_gap_eV": 1.42, "gap_is_direct": true, "least_direct_gap_eV": 1.42, "density_g_per_cm3": 8.64, "volume_Å3_per_atom": 26.51, "magnetic_order": "none", "formation_energy_with_spin_orbit_eV_per_atom": -0.157, "band_gap_with_spin_orbit_eV": 1.08, "least_direct_gap_with_spin_orbit_eV": 1.08, "dimensions_of_bonding": 2, "is_polar": true, "nearest_neighbours_Å": {"Au–Cl": 2.33, "Au–At": 2.68}, "neighbours": {"Au1": "1 Cl at 2.38 Å, 1 At at 2.68 Å and 4 Au (1 at 2.96, 1 at 2.97 and 2 at 3.02 Å)", "Au2": "2 Cl at 2.33 and 2.34 Å (179° apart) and 4 Au (2 at 2.96, 1 at 3.00 and 1 at 3.04 Å)", "At": "2 Au at 2.68 Å (67° apart)", "Cl1": "2 Au at 2.33 Å (81° apart)", "Cl2": "2 Au at 2.38 Å (77° apart)", "Cl3": "2 Au at 2.34 Å (80° apart)"}, "lowest_mixture_of_other_formulas": [{"formula": "AtCl3", "space_group": "P-1", "share_of_atoms": 0.5, "formation_energy_eV_per_atom": -0.494, "structure_is_by_analogy": true}, {"formula": "Au", "share_of_atoms": 0.5}], "energy_above_that_mixture_meV_per_atom": 50}, "notes_on_the_results": {"notes": ["The strongest bonds, judged by their lengths, form layers, and the shortest contact between those is Cl–Cl at 3.47 Å.", "The formation energy is relative to fcc Au, solid At₂ (a calculated form, as the solid has never been made) and Cl₂ molecules.", "The relaxed crystal is itself among the listed phases, one built by analogy with a form of Au₄ICl₃.", "No moments survive from a start with parallel spins.", "The band gap is direct, at Γ."]}, "run_times": {"relaxation_and_ground_state": ["The learned potential PET-MAD, first guess at the structure, which DFT may not use (8 atoms): 12 s on 4 vCPUs (AMD EPYC).", "Our DFT code, r²SCAN+rVV10 single point, 2 runs (8 atoms): 28 s (32 k-points) and 75 s (48 k-points, spin-polarised) on 4 vCPUs (Intel Xeon).", "Our DFT code, r²SCAN+rVV10 relaxation, 2 runs (8 atoms): 3.0 min (50 k-points, 8 steps) and 5.6 min (48 k-points, 24 steps) on 4 vCPUs (Intel Xeon).", "Our DFT code, r²SCAN+rVV10 relaxation (8 atoms, 216 k-points, 2 steps): 17 s on 16 vCPUs (Intel Xeon).", "Our DFT code, r²SCAN+rVV10 single point with band energies, 3 runs (8 atoms, 50 k-points): from 45 s (bands at 9 k-points) to 75 s (bands at 62 k-points) on 4 vCPUs (Intel Xeon), summing to 2.9 min.", "Our DFT code, r²SCAN+rVV10+SOC single point with band energies, 2 runs (8 atoms, 32 k-points): 34 s (bands at 8 k-points) and 2.8 min (with a search for the band edges over many further k-points) on 16 vCPUs (Intel Xeon).", "Together these used 1.9 vCPU-hours."]}}